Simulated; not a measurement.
{"series": "Adsorption of RuO4 on H-ended Si", "what_changes": "the face", "about": "These values are gathered from the members' own records, and the series may have further members that aren't given here. A pair of members is compared in the methods that have both. The methods disagree on it if two put it in opposite orders, each by more than any stated margin, and it's otherwise too close to tell if one is within that margin. Signs are counted likewise. A percentage is null where the mean size is within the margin. Agreement between methods doesn't show that they're right.", "quantities": [{"quantity": "adsorption energy, in eV", "methods_and_checks": ["Plane-wave PAW DFT, with one adsorbate in a periodic slab's cell. A learned potential proposed the poses, r²SCAN+rVV10 relaxed the best, and the other functionals took its lowest structure, which they relaxed again on metals and left as it was elsewhere, so another form may be lower in them. Each value is for the lowest structure found in which the adsorbate stays whole, counted from the clean slab and the free adsorbate, and is negative for binding. A member that reacted in every start, or in effect in its lowest structure, is missing. Reactions weren't searched for and no barrier was calculated, so a member with no remark on a lower product may be only metastable too. Members can also differ in their cell, as each one's coverage shows, and unlike surfaces in their slab's thickness and in how fully they're ended."], "members": [{"member": "Si(100)-(2×1), with one H on each dimer atom", "note": "0.8 per nm²; O bonded to the surface's Si at 1.69 Å, with 1 Si–Si bond of the slab opened, in effect an addition, in which a Si–Si bond has opened and an H of the slab has moved to another atom; the search also met a lower product of a reaction, at -7.09 eV in r²SCAN+rVV10; its class is unchecked against measurements; its own record has a doubt", "r²SCAN+rVV10": -3.32, "rev-vdW-DF2": -2.94, "RPBE-D3": -2.7, "HSE06-D3": -4.07}, {"member": "Si(110), with one H on each top Si atom", "note": "0.8 per nm²; O bonded to the surface's Si at 1.70 Å, with 1 Si–Si bond of the slab opened, in effect an addition, in which a Si–Si bond has opened and an H of the slab has moved to another atom; the search also met a lower product of a reaction, at -5.85 eV in r²SCAN+rVV10; its class is unchecked against measurements", "r²SCAN+rVV10": -2.8, "rev-vdW-DF2": -2.46, "RPBE-D3": -2.2, "HSE06-D3": -3.48, "ωB97M-V": -4.11}, {"member": "Si(111), with one H on each top Si atom", "note": "0.9 per nm²; O bonded to the surface's Si at 1.70 Å, with 1 Si–Si bond of the slab opened; the search also met a lower product of a reaction, at -5.27 eV in r²SCAN+rVV10; its class is unchecked against measurements", "r²SCAN+rVV10": -2.6, "rev-vdW-DF2": -2.25, "RPBE-D3": -1.94, "HSE06-D3": -3.33, "ωB97M-V": -3.9}], "agreement": {"margin": 0.05, "all methods": {"on_each_member's_sign": {"agree": 3, "disagree": 0}, "on_each_pair's_order": {"agree": 3, "disagree": 0}}, "rev-vdW-DF2 against r²SCAN+rVV10": {"on_each_member's_sign": {"agree": 3, "disagree": 0}, "on_each_pair's_order": {"agree": 3, "disagree": 0}, "mean_difference": 0.357, "mean_absolute_difference_as_percent_of_the_mean_size": 12.3, "mean_absolute_difference_in_changes_between_members_as_percent_of_their_mean_size": 5.6}, "RPBE-D3 against r²SCAN+rVV10": {"on_each_member's_sign": {"agree": 3, "disagree": 0}, "on_each_pair's_order": {"agree": 3, "disagree": 0}, "mean_difference": 0.627, "mean_absolute_difference_as_percent_of_the_mean_size": 21.6, "mean_absolute_difference_in_changes_between_members_as_percent_of_their_mean_size": 8.3}, "HSE06-D3 against r²SCAN+rVV10": {"on_each_member's_sign": {"agree": 3, "disagree": 0}, "on_each_pair's_order": {"agree": 3, "disagree": 0}, "mean_difference": -0.72, "mean_absolute_difference_as_percent_of_the_mean_size": 24.8, "mean_absolute_difference_in_changes_between_members_as_percent_of_their_mean_size": 9.7}, "ωB97M-V against r²SCAN+rVV10": {"on_each_member's_sign": {"agree": 2, "disagree": 0}, "on_each_pair's_order": {"agree": 1, "disagree": 0}, "mean_difference": -1.31, "mean_absolute_difference_as_percent_of_the_mean_size": 48.3, "mean_absolute_difference_in_changes_between_members_as_percent_of_their_mean_size": 5.0}}}]}